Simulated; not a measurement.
{"series": "Ordered monolayers: R = butyl; bare Cu(100); 5.26 molecules per nm²", "what_changes": "the head", "about": "These values are gathered from the members' own records, and the series may have further members that aren't given here. A pair of members is compared in the methods that have both. The methods disagree on it if two put it in opposite orders, each by more than any stated margin, and it's otherwise too close to tell if one is within that margin. Signs are counted likewise. A percentage is null where the mean size is within the margin. Agreement between methods doesn't show that they're right.", "quantities": [{"quantity": "the energy of the equation, per molecule, in eV", "methods_and_checks": ["Plane-wave PAW DFT in VASP 6.6.1, at 0 K with no vibrations. rev-vdW-DF2 relaxed the structures, and r²SCAN+rVV10, optB88-vdW and BEEF-vdW are single points on those. These calculations missed our marks against measured monolayers, as their changes of work function are off by 69 to 87%, mostly too negative, and their energies are unchecked. A second, harder search of 55 random layers found a packing over 0.1 eV lower for 3 of them, by up to 0.3 eV (16%). It moved their changes of work function, which depend strongly on the packing, by about 0.14 eV (12%) on average, and by up to 1.6 eV."], "members": [{"member": "R–COOH → RCOO* + ½ H₂", "rev-vdW-DF2": -1.2, "r²SCAN+rVV10": -1.47, "optB88-vdW": -1.46, "BEEF-vdW": -0.81}, {"member": "R–C≡CH → RCC* + ½ H₂", "rev-vdW-DF2": -1.28, "r²SCAN+rVV10": -1.58, "optB88-vdW": -1.31, "BEEF-vdW": -0.73}, {"member": "R–NH₂ → RNH₂*", "note": "Not every molecule has a bond to the face, going by distances.", "rev-vdW-DF2": -0.91, "r²SCAN+rVV10": -1.02, "optB88-vdW": -1.08, "BEEF-vdW": -0.58}, {"member": "R–OH → RO* + ½ H₂", "rev-vdW-DF2": -0.69, "r²SCAN+rVV10": -0.91, "optB88-vdW": -0.89, "BEEF-vdW": -0.29}, {"member": "R–PO(OH)₂ → RPO₃* + H₂", "note": "This layer is overcrowded: in rev-vdW-DF2 that of 3.94 per nm², at -1.54 eV a molecule, is lower even per area.", "rev-vdW-DF2": -0.57, "r²SCAN+rVV10": -1.0, "optB88-vdW": -0.86, "BEEF-vdW": 0.12}, {"member": "R–PO(OH)₂ → RPO₃H* + ½ H₂", "note": "A proton has passed between the cell's heads, which hold 0 and 2 acidic H, so the equation gives only their average form.", "rev-vdW-DF2": -1.96, "r²SCAN+rVV10": -2.27, "optB88-vdW": -2.23, "BEEF-vdW": -1.4}, {"member": "R–SH → RS* + ½ H₂", "rev-vdW-DF2": -1.65, "r²SCAN+rVV10": -1.93, "optB88-vdW": -1.74, "BEEF-vdW": -1.17}, {"member": "R–SO₃H → RSO₃* + ½ H₂", "rev-vdW-DF2": -1.48, "r²SCAN+rVV10": -1.85, "optB88-vdW": -1.77, "BEEF-vdW": -0.97}], "agreement": {"margin": 0.1, "all methods": {"on_each_member's_sign": {"agree": 7, "disagree": 1}, "on_each_pair's_order": {"agree": 24, "disagree": 1, "too_close_to_tell": 3}}, "r²SCAN+rVV10 against rev-vdW-DF2": {"on_each_member's_sign": {"agree": 8, "disagree": 0}, "on_each_pair's_order": {"agree": 24, "disagree": 0, "too_close_to_tell": 4}, "mean_difference": -0.286, "mean_absolute_difference_as_percent_of_the_mean_size": 23.5, "mean_absolute_difference_in_changes_between_members_as_percent_of_their_mean_size": 19.2}, "optB88-vdW against rev-vdW-DF2": {"on_each_member's_sign": {"agree": 8, "disagree": 0}, "on_each_pair's_order": {"agree": 25, "disagree": 0, "too_close_to_tell": 3}, "mean_difference": -0.2, "mean_absolute_difference_as_percent_of_the_mean_size": 16.4, "mean_absolute_difference_in_changes_between_members_as_percent_of_their_mean_size": 19.5}, "BEEF-vdW against rev-vdW-DF2": {"on_each_member's_sign": {"agree": 7, "disagree": 1}, "on_each_pair's_order": {"agree": 27, "disagree": 0, "too_close_to_tell": 1}, "mean_difference": 0.489, "mean_absolute_difference_as_percent_of_the_mean_size": 40.1, "mean_absolute_difference_in_changes_between_members_as_percent_of_their_mean_size": 23.6}}}, {"quantity": "the change of work function, in eV", "methods_and_checks": ["Plane-wave PAW DFT in VASP 6.6.1, at 0 K with no vibrations. rev-vdW-DF2 relaxed the structures, and r²SCAN+rVV10, optB88-vdW and BEEF-vdW are single points on those. These calculations missed our marks against measured monolayers, as their changes of work function are off by 69 to 87%, mostly too negative, and their energies are unchecked. A second, harder search of 55 random layers found a packing over 0.1 eV lower for 3 of them, by up to 0.3 eV (16%). It moved their changes of work function, which depend strongly on the packing, by about 0.14 eV (12%) on average, and by up to 1.6 eV."], "members": [{"member": "R–COOH → RCOO* + ½ H₂", "rev-vdW-DF2": -0.91, "r²SCAN+rVV10": -0.94, "optB88-vdW": -0.85, "BEEF-vdW": -0.71}, {"member": "R–C≡CH → RCC* + ½ H₂", "rev-vdW-DF2": -1.96, "r²SCAN+rVV10": -1.99, "optB88-vdW": -1.92, "BEEF-vdW": -1.82}, {"member": "R–NH₂ → RNH₂*", "note": "Not every molecule has a bond to the face, going by distances.", "rev-vdW-DF2": -2.13, "r²SCAN+rVV10": -2.17, "optB88-vdW": -2.14, "BEEF-vdW": -2.05}, {"member": "R–OH → RO* + ½ H₂", "rev-vdW-DF2": -1.3, "r²SCAN+rVV10": -1.3, "optB88-vdW": -1.25, "BEEF-vdW": -1.13}, {"member": "R–PO(OH)₂ → RPO₃* + H₂", "note": "This layer is overcrowded: in rev-vdW-DF2 that of 3.94 per nm², at -1.54 eV a molecule, is lower even per area.", "rev-vdW-DF2": 0.38, "r²SCAN+rVV10": 0.5, "optB88-vdW": 0.44, "BEEF-vdW": 0.62}, {"member": "R–PO(OH)₂ → RPO₃H* + ½ H₂", "note": "A proton has passed between the cell's heads, which hold 0 and 2 acidic H, so the equation gives only their average form.", "rev-vdW-DF2": -0.88, "r²SCAN+rVV10": -0.9, "optB88-vdW": -0.83, "BEEF-vdW": -0.7}, {"member": "R–SH → RS* + ½ H₂", "rev-vdW-DF2": -1.8, "r²SCAN+rVV10": -1.84, "optB88-vdW": -1.81, "BEEF-vdW": -1.62}, {"member": "R–SO₃H → RSO₃* + ½ H₂", "rev-vdW-DF2": -0.58, "r²SCAN+rVV10": -0.59, "optB88-vdW": -0.52, "BEEF-vdW": -0.39}], "agreement": {"margin": 0.3, "all methods": {"on_each_member's_sign": {"agree": 8, "disagree": 0}, "on_each_pair's_order": {"agree": 24, "disagree": 0, "too_close_to_tell": 4}}, "r²SCAN+rVV10 against rev-vdW-DF2": {"on_each_member's_sign": {"agree": 8, "disagree": 0}, "on_each_pair's_order": {"agree": 24, "disagree": 0, "too_close_to_tell": 4}, "mean_difference": -0.00625, "mean_absolute_difference_as_percent_of_the_mean_size": 2.9, "mean_absolute_difference_in_changes_between_members_as_percent_of_their_mean_size": 5.0}, "optB88-vdW against rev-vdW-DF2": {"on_each_member's_sign": {"agree": 8, "disagree": 0}, "on_each_pair's_order": {"agree": 24, "disagree": 0, "too_close_to_tell": 4}, "mean_difference": 0.0375, "mean_absolute_difference_as_percent_of_the_mean_size": 3.4, "mean_absolute_difference_in_changes_between_members_as_percent_of_their_mean_size": 3.3}, "BEEF-vdW against rev-vdW-DF2": {"on_each_member's_sign": {"agree": 8, "disagree": 0}, "on_each_pair's_order": {"agree": 24, "disagree": 0, "too_close_to_tell": 4}, "mean_difference": 0.173, "mean_absolute_difference_as_percent_of_the_mean_size": 13.9, "mean_absolute_difference_in_changes_between_members_as_percent_of_their_mean_size": 5.4}}}]}